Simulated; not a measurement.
{"material": "F-43m AlP(100) on I4/mmm SrO₂(001)", "family": "junctions of semiconductors and insulators", "design": {"substrate": "SrO2", "film": "AlP", "fit": 1}, "method": "One abrupt interface between two stoichiometric slabs in vacuum, at 0 K, with the film strained to the substrate. Indices are on the axes of each space group's standard setting. Each crystal was relaxed beforehand in r²SCAN+rVV10 in VASP. The learned potential PET-MAD ranked its faces and endings, and with D3 chose the arrangement, and but for magnetic metals and some other magnets set the film's thinning and inner displacements and each slab's far face, which DFT holds as they are. r²SCAN+rVV10 in our DFT code (PAW, 480 eV, dipole correction) relaxed up to 6 Å on each side of the interface, and the same atoms of each slab alone, for up to three pairs of endings. The values are those of the pair with the highest work of separation less the cost of its two cuts, which is the potential's less what the bare slabs gain in DFT. Band edges are those of the unstrained bulk crystals in HSE06, plus any spin–orbit shift from r²SCAN in VASP, lined up by the atoms' potentials in each slab's middle, and followed to the interface along any field there.", "check_against_measurements": {"summary": "The valence offsets were compared with published measurements on 103 pairs, whatever face was measured, and the conduction offsets on 40, many of them derived from measured gaps. They were 0.91 and 0.93 eV off (root mean square). Half of the valence offsets were within 0.38 eV, but 19 missed by over 1 eV, and the worst by 3.9 eV. Sorted afterwards, those with a face that is said to be made neutral by a partly filled plane, or with a warning of a field, did no better than predicting no change, and those with a gap of over 6 eV were about 1.2 eV off. The work and the dipole are unchecked. About a fifth of the library was added after this comparison: most of its magnets, ordered alloys and semimetals, every crystal of over 24 atoms, and those with Pr, Nd or a noble gas.", "properties": {"valence offset": {"bar": "missed, with a mean error in a change of 0.92 eV, against a bar of 0.35 and 1.76 for predicting no change", "least_change_taken_as_resolved": "0.95 eV"}, "conduction offset": {"bar": "missed, with a mean error in a change of 0.70 eV, against a bar of 0.35 and 1.42 for predicting no change", "least_change_taken_as_resolved": "0.95 eV"}}}, "known_limit": "Our DFT code often warns that a k-mesh, which is shifted off Γ, lacks the crystal's symmetry. For 107 bulk crystals with that warning, the HSE06 gaps were within 0.1 eV of VASP's. Its effect on the slabs is untested.", "warnings": ["Nothing tests how far the two crystals would react in time, or whether this interface could be grown. Other faces, endings or oxygen contents can give very different values."], "caution": "Some of these results are doubtful; see the notes after them.", "substrate": {"formula": "SrO2", "space_group": "I4/mmm", "lattice_lengths_A": [3.532, 3.532, 6.64], "face": "(001)", "cells_in_the_ending": 1, "outer_planes_before_relaxing": "O, Sr at 0.7 Å, O at 1.5 Å", "on_the_relaxed_bare_face": "each element's outermost atom lies at a depth of 0.0 Å for O and 0.8 Å for Sr", "hse06_gap_eV": 4.7, "r2scan_rvv10_gap_without_spin_orbit_coupling_eV": 3.46, "spin_orbit_coupling_included": true, "bare_ionisation_energy_eV": 5.97, "bare_electron_affinity_eV": 1.27}, "film": {"formula": "AlP", "space_group": "F-43m", "lattice_lengths_A": [5.464, 5.464, 5.464], "face": "(100)", "cells_in_the_ending": 2, "outer_planes_before_relaxing": "Al, P₂ at 1.4 Å, Al₂ at 2.7 Å", "on_the_relaxed_bare_face": "each element's outermost atom lies at a depth of 0.0 Å for P and 0.0 Å for Al", "note": "The lattice lengths are the unstrained crystal's, and the bare levels the strained film's.", "hse06_gap_eV": 2.27, "r2scan_rvv10_gap_without_spin_orbit_coupling_eV": 1.86, "spin_orbit_coupling_included": false, "bare_ionisation_energy_eV": 6.33, "bare_electron_affinity_eV": 4.07}, "fit": "4 cells of AlP(100) on 5 of SrO₂(001), with [01-1] along [120], in 62.4 Å² and 146 atoms; the film is strained by +2.2% and +2.2% in the plane and −2.2% along its normal", "values": {"valence_offset_eV": 0.8, "conduction_offset_eV": -1.64, "work_of_separation_J_per_m2": 1.32, "shortest_distance_across_A": 1.76, "interface_dipole_eV": 1.16, "alignment": "straddling (type I), with the lower conduction edge in AlP and the higher valence edge in AlP"}, "standard_errors": {}, "definitions": {"valence_offset_eV": "The film's valence edge less the substrate's.", "conduction_offset_eV": "The film's conduction edge less the substrate's.", "work_of_separation_J_per_m2": "The energy to part the interface into two relaxed slabs, with the film still strained.", "shortest_distance_across_A": "The shortest distance between an atom of the substrate and one of the film.", "interface_dipole_eV": "How far joining raises the film's levels against the substrate's, from where a common vacuum level puts them."}, "search": ["the learned potential PET-MAD, with D3's dispersion, relaxed 32 placings of 2 pairs of endings, and has a work of separation of 1.27 J/m² for this one", "SrO₂ ends, before relaxing and in one cell of its face, in O, Sr at 0.7 Å, O at 1.5 Å", "AlP(100) is made neutral by a partly filled outer plane, and ends, before relaxing and in 2 cells of its face, in Al, P₂ at 1.4 Å, Al₂ at 2.7 Å"], "other_endings": ["in the same DFT with AlP ending in P, Al₂ at 1.4 Å, P₂ at 2.7 Å, which ranks 0.42 J/m² behind: valence offset +1.40 eV, conduction offset −1.04 eV, dipole +2.83 eV and work of separation 1.20 J/m², with a bare ionisation energy of 7.41 eV for AlP and P–O nearest across (its joined cell's furthest atom, of O, moved 2.51 Å; less sure, for states deep in a bare slab's gap, a rearranged joined cell and the start of a reaction or of mixing)"], "bonding": "shortest distance across 1.76 Å (P–O, the film's atom first); contacts within 1.17 times their covalent radii and 0.7 Å of both atoms' shortest: P–O 1.6 per nm² at 1.76 Å, Al–O 4.8 per nm² at 1.77–1.86 Å, P–Sr 1.6 per nm² at 3.30 Å", "structure": {"cell_A": [[3.532, 7.063, 0.0], [-7.063, 3.532, 0.0], [0.0, 0.0, 50.4]], "symbols": "O Sr O O Sr O O Sr O O Sr O O Sr O O Sr O O Sr O O Sr O O Sr O O Sr O O Sr O O Sr O O Sr O O Sr O O Sr O O Sr O O Sr O O Sr O O Sr O O Sr O O Sr O O Sr O O Sr O O Sr O O Sr O O Sr O O Sr O O Sr O O Sr O O Sr O Al P P Al Al P P Al Al P P Al Al P P Al Al P P Al Al P P Al Al P P Al Al P P Al Al P P Al Al P P Al Al P P Al Al P P Al Al P P Al Al P P Al", "substrate_atoms": 90, "positions_from_the_learned_potential_A": [[-0.0, 7.06, 6.78], [-1.77, 5.29, 7.58], [-0.0, 7.06, 8.29], [-1.78, 5.3, 10.13], [-3.54, 3.53, 10.88], [-1.77, 5.3, 11.62], [-3.53, 3.53, 13.45], [-1.77, 5.3, 14.19], [-3.53, 3.53, 14.94], [-1.77, 5.3, 16.77], [-3.53, 3.53, 17.51], [-1.77, 5.3, 18.26], [-3.53, 3.53, 20.09], [-1.78, 5.3, 20.83], [-3.53, 3.54, 21.6], [-1.77, 5.38, 23.31], [-3.61, 3.49, 24.7], [-1.82, 5.31, 24.81], [-3.54, 3.52, 6.78], [-1.77, 8.82, 7.58], [-3.53, 3.53, 8.29], [-1.78, 8.83, 10.13], [-3.54, 7.06, 10.88], [-1.77, 8.83, 11.62], [-3.53, 7.06, 13.45], [-1.77, 8.83, 14.19], [-3.53, 7.06, 14.94], [-1.77, 8.83, 16.77], [-3.53, 7.06, 17.51], [-1.77, 8.83, 18.26], [-3.53, 7.06, 20.09], [-1.74, 8.82, 21.04], [-3.59, 7.03, 21.58], [-1.74, 8.82, 23.69], [-3.44, 7.09, 24.22], [-1.09, 7.69, 26.47], [-3.54, 7.06, 6.78], [-5.3, 5.29, 7.58], [-3.53, 7.06, 8.29], [-5.31, 5.3, 10.13], [3.53, 7.06, 10.88], [-5.3, 5.3, 11.62], [0.0, 0.0, 13.45], [-5.3, 5.3, 14.19], [0.0, 0.0, 14.94], [-5.3, 5.3, 16.77], [0.0, 0.0, 17.51], [-5.3, 5.3, 18.26], [0.0, 0.0, 20.09], [-5.27, 5.28, 20.7], [0.02, 0.1, 21.56], [-5.4, 5.32, 24.26], [-3.55, 10.39, 23.89], [-5.79, 4.58, 25.51], [3.53, 7.06, 6.78], [1.76, 5.29, 7.58], [-3.53, 10.59, 8.29], [1.76, 5.3, 10.13], [-0.0, 3.53, 10.88], [1.77, 5.3, 11.62], [-0.0, 3.53, 13.45], [1.77, 5.3, 14.19], [-0.0, 3.53, 14.94], [1.77, 5.3, 16.77], [-0.0, 3.53, 17.51], [1.77, 5.3, 18.26], [-0.0, 3.53, 20.09], [1.77, 5.29, 20.77], [0.0, 3.42, 21.57], [1.78, 5.21, 23.25], [-0.03, 3.72, 24.03], [1.8, 5.3, 24.76], [-0.0, 3.52, 6.78], [-1.77, 1.76, 7.58], [-0.0, 3.53, 8.29], [-1.78, 1.77, 10.13], [-0.0, 7.06, 10.88], [-1.77, 1.77, 11.62], [-0.0, 7.06, 13.45], [-1.77, 1.77, 14.19], [-0.0, 7.06, 14.94], [-1.77, 1.77, 16.77], [-0.0, 7.06, 17.51], [-1.77, 1.77, 18.26], [-0.0, 7.06, 20.09], [-1.79, 1.79, 20.72], [0.1, 7.08, 21.58], [-1.72, 1.75, 24.03], [-0.07, 7.06, 24.18], [-1.46, 2.26, 25.43], [-4.62, 6.08, 43.5], [-1.27, 8.83, 43.62], [-2.66, 5.11, 43.62], [1.56, 5.2, 42.24], [-1.97, 6.97, 42.25], [-0.2, 6.11, 40.89], [-3.75, 7.84, 40.88], [0.68, 7.85, 39.54], [-2.85, 9.62, 39.56], [-1.09, 8.73, 38.21], [-2.86, 5.2, 38.21], [-3.74, 3.43, 36.88], [-1.97, 6.97, 36.88], [-0.21, 6.08, 35.54], [-3.74, 7.85, 35.54], [-4.62, 6.08, 34.2], [-2.86, 9.61, 34.2], [-1.09, 8.73, 32.87], [-2.86, 5.2, 32.87], [-3.74, 3.43, 31.55], [-1.99, 6.98, 31.52], [-0.26, 6.13, 30.07], [-3.74, 7.83, 30.17], [0.95, 7.91, 28.86], [-2.86, 9.64, 28.82], [-0.79, 9.03, 27.58], [-2.98, 5.07, 27.59], [-1.64, 6.82, 27.9], [0.68, 7.85, 43.5], [0.49, 3.53, 43.62], [2.64, 6.88, 43.62], [-3.74, 3.44, 42.24], [-0.21, 1.68, 42.25], [-5.5, 4.34, 40.89], [-1.98, 2.54, 40.88], [-4.62, 6.09, 39.54], [-1.09, 4.32, 39.56], [0.68, 3.43, 38.21], [2.44, 6.97, 38.21], [1.56, 5.2, 36.88], [-0.21, 1.67, 36.88], [-5.5, 4.32, 35.54], [-1.97, 2.55, 35.54], [0.68, 7.85, 34.2], [-1.09, 4.32, 34.2], [0.68, 3.43, 32.87], [2.44, 6.97, 32.87], [1.56, 5.21, 31.48], [-0.16, 1.64, 31.56], [-5.49, 4.28, 30.22], [-1.93, 2.54, 30.33], [-4.72, 6.07, 28.83], [-1.13, 4.16, 28.83], [0.69, 3.58, 27.5], [2.47, 6.82, 27.46], [-0.13, 1.66, 26.58]], "relaxed_positions_A": [[-0.0, 7.06, 6.78], [-1.77, 5.29, 7.58], [-0.0, 7.06, 8.29], [-1.78, 5.3, 10.13], [-3.54, 3.53, 10.88], [-1.77, 5.3, 11.62], [-3.53, 3.53, 13.45], [-1.77, 5.3, 14.19], [-3.53, 3.53, 14.94], [-1.77, 5.3, 16.77], [-3.53, 3.53, 17.51], [-1.77, 5.3, 18.26], [-3.53, 3.53, 20.09], [-1.78, 5.31, 20.86], [-3.52, 3.54, 21.59], [-1.73, 5.47, 23.3], [-3.63, 3.51, 24.7], [-1.82, 5.29, 24.79], [-3.54, 3.52, 6.78], [-1.77, 8.82, 7.58], [-3.53, 3.53, 8.29], [-1.78, 8.83, 10.13], [-3.54, 7.06, 10.88], [-1.77, 8.83, 11.62], [-3.53, 7.06, 13.45], [-1.77, 8.83, 14.19], [-3.53, 7.06, 14.94], [-1.77, 8.83, 16.77], [-3.53, 7.06, 17.51], [-1.77, 8.83, 18.26], [-3.53, 7.06, 20.09], [-1.74, 8.8, 21.1], [-3.59, 7.02, 21.58], [-1.73, 8.85, 23.7], [-3.44, 7.14, 24.41], [-1.31, 7.65, 26.46], [-3.54, 7.06, 6.78], [-5.3, 5.29, 7.58], [-3.53, 7.06, 8.29], [-5.31, 5.3, 10.13], [3.53, 7.06, 10.88], [-5.3, 5.3, 11.62], [0.0, 0.0, 13.45], [-5.3, 5.3, 14.19], [0.0, 0.0, 14.94], [-5.3, 5.3, 16.77], [0.0, 0.0, 17.51], [-5.3, 5.3, 18.26], [0.0, 0.0, 20.09], [-5.26, 5.28, 20.71], [0.01, 0.11, 21.55], [-5.41, 5.35, 24.28], [-3.57, 10.41, 23.86], [-5.82, 4.58, 25.5], [3.53, 7.06, 6.78], [1.76, 5.29, 7.58], [-3.53, 10.59, 8.29], [1.76, 5.3, 10.13], [-0.0, 3.53, 10.88], [1.77, 5.3, 11.62], [0.0, 3.53, 13.45], [1.77, 5.3, 14.19], [0.0, 3.53, 14.94], [1.77, 5.3, 16.77], [0.0, 3.53, 17.51], [1.77, 5.3, 18.26], [0.0, 3.53, 20.09], [1.78, 5.28, 20.78], [-0.01, 3.41, 21.56], [1.9, 5.07, 23.24], [-0.04, 3.74, 24.0], [1.76, 5.36, 24.71], [-0.0, 3.52, 6.78], [-1.77, 1.76, 7.58], [-0.0, 3.53, 8.29], [-1.78, 1.77, 10.13], [-0.0, 7.06, 10.88], [-1.77, 1.77, 11.62], [0.0, 7.06, 13.45], [-1.77, 1.77, 14.19], [0.0, 7.06, 14.94], [-1.77, 1.77, 16.77], [0.0, 7.06, 17.51], [-1.77, 1.77, 18.26], [0.0, 7.06, 20.09], [-1.79, 1.79, 20.72], [0.13, 7.08, 21.58], [-1.73, 1.76, 23.98], [-0.09, 7.1, 24.23], [-1.48, 2.25, 25.38], [-4.67, 6.06, 43.49], [-1.33, 8.81, 43.61], [-2.71, 5.08, 43.61], [1.51, 5.18, 42.24], [-2.03, 6.95, 42.24], [-0.25, 6.08, 40.88], [-3.8, 7.82, 40.88], [0.63, 7.83, 39.53], [-2.9, 9.6, 39.56], [-1.14, 8.71, 38.21], [-2.91, 5.17, 38.21], [-3.79, 3.41, 36.87], [-2.02, 6.94, 36.87], [-0.26, 6.06, 35.53], [-3.79, 7.82, 35.53], [-4.67, 6.06, 34.2], [-2.91, 9.59, 34.2], [-1.14, 8.71, 32.86], [-2.91, 5.17, 32.86], [-3.8, 3.41, 31.53], [-2.04, 6.95, 31.52], [-0.3, 6.1, 30.07], [-3.78, 7.81, 30.14], [0.89, 7.87, 28.8], [-2.93, 9.64, 28.79], [-0.89, 8.99, 27.51], [-3.03, 5.03, 27.57], [-1.74, 6.81, 27.96], [0.63, 7.82, 43.49], [0.44, 3.51, 43.61], [2.58, 6.85, 43.61], [-3.79, 3.41, 42.24], [-0.26, 1.65, 42.24], [-5.55, 4.31, 40.88], [-2.03, 2.52, 40.88], [-4.67, 6.06, 39.53], [-1.14, 4.3, 39.56], [0.62, 3.41, 38.21], [2.39, 6.94, 38.21], [1.51, 5.17, 36.87], [-0.26, 1.64, 36.87], [-5.56, 4.29, 35.53], [-2.02, 2.53, 35.53], [0.62, 7.82, 34.2], [-1.14, 4.29, 34.2], [0.62, 3.41, 32.86], [2.39, 6.94, 32.86], [1.52, 5.18, 31.48], [-0.23, 1.62, 31.55], [-5.56, 4.27, 30.21], [-2.0, 2.51, 30.28], [-4.78, 6.05, 28.81], [-1.16, 4.14, 28.81], [0.66, 3.58, 27.47], [2.41, 6.79, 27.38], [-0.16, 1.65, 26.54]], "largest_force_eV_per_A": 0.05}, "notes_on_the_results": {"warnings": ["AlP's bare levels, and so the dipole, are those of its partly filled plane, and may be far from a real surface's. So may the line-up, where the crystals hardly bond.", "The joined cell has rearranged, moving an atom of O in SrO₂ by 2.0 Å and an atom of Al in AlP by 1.8 Å, and another search could end elsewhere.", "The crystals have begun to react or mix, and the values include that. These atoms have lost at least half of their shortest bonds to their own crystal, and are bonded to the other: 1 O of SrO₂ (from O to P).", "Alone, the slab of AlP has rearranged, moving an atom of Al by 1.3 Å. Its bare levels are that slab's, and the work is measured against it."]}, "run_times": ["structure search with the learned potential PET-MAD and D3 (146 atoms): 295 s on 16 vCPUs (AMD EPYC).", "r²SCAN+rVV10 potentials and edges of a bulk crystal in our DFT code, 2 runs (2 to 3 atoms): 7 to 12 s each on 16 vCPUs (AMD EPYC, Intel Xeon).", "HSE06 band edges of a bulk crystal in our DFT code, 2 runs (2 to 3 atoms): 4 to 8 s each on 16 vCPUs (AMD EPYC, Intel Xeon).", "r²SCAN+rVV10 relaxation of a slab in our DFT code, 6 runs (56 to 146 atoms): 30 to 1,190 s each on 16 vCPUs (AMD EPYC).", "r²SCAN+rVV10 single point of a slab in our DFT code, 5 runs (56 to 146 atoms): 19 to 688 s each on 16 vCPUs (AMD EPYC, Intel Xeon)."]}